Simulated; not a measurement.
{"formula": "Fr4AlSbCl12", "space_group": "P4/mmm", "property": "Bader charges", "method": {"name": "r²SCAN+rVV10, with Bader's analysis of the density", "program": "our DFT code", "known_error": "In our tests on over 100 crystals, our DFT code's and VASP's mean charges of an element differed by 0.01 e in the median, and by about 0.3 e at most, in perchlorates, where our DFT code's match a calculation with all the electrons."}, "notes": ["Sites are numbered by element in the order of the structure's list, and are given only where an element's atoms differ by 0.05 e or more.", "A Bader charge is not an oxidation state: in a salt it's usually smaller, and in an alloy it also counts how the atoms share the space.", "Our own script averages the atoms' charges, and gives any maximum of the density on a bond between two like atoms of a non-metal or metalloid to those atoms.", "The values leave out spin–orbit coupling.", "The remaining notes are on the crystal's structure and ground state.", "Nearly all the compounds of Fr from which the hull is built are copies of like elements' compounds, so a missing competing phase is likelier than usual."], "caution": "The crystal's structure or ground state is in some doubt; see the notes after the results.", "structure": {"cell": {"a": 7.333, "c": 10.324}, "sites": [["Fr", "4i", 0, 0.5, 0.2292], ["Al", "1a", 0, 0, 0], ["Sb", "1d", 0.5, 0.5, 0.5], ["Cl", "2g", 0, 0, 0.2289], ["Cl", "2h", 0.5, 0.5, 0.2679], ["Cl", "4j", 0.2264, 0.2264, 0], ["Cl", "4k", 0.2688, 0.2688, 0.5]], "relaxed_in": "r²SCAN+rVV10", "starting_structure": "a guess, made by putting other elements into a known structure and scaling its cell"}, "values": {"mean_charges_e": {"Fr": 0.88, "Al": 2.47, "Sb": 2.34, "Cl": -0.69}, "charges_of_unlike_sites_e": {"Cl1": -0.84, "Cl2": -0.54, "Cl3": -0.84, "Cl4": -0.55}, "mean_basin_volumes_Å3": {"Fr": 39.5, "Al": 4.3, "Sb": 12.2, "Cl": 31.3}}, "ground_state": {"method": "r²SCAN+rVV10", "program": "our DFT code", "energy_above_hull_meV_per_atom": 0, "magnetic_order": "none"}, "notes_on_the_results": {"notes": ["The remaining notes are on the crystal's structure and ground state.", "At its size, the gap in r²SCAN+rVV10 is typically 20 to 40% too narrow, by our tests, and can be under half the real one."]}, "run_times": {"this_property": ["Our DFT code, r²SCAN+rVV10 single point with Bader charges (18 atoms, 72 k-points): 71 s on 4 vCPUs (Intel Xeon)."]}}